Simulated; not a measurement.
{"series": "Core-level shifts of the host's atoms around an interstitial guest next to a vacancy of Ge in germanium", "what_changes": "the guest and the charge, and with them at times the shape or the kind of site", "about": "These values are gathered from the members' own records, and the series may have further members that aren't given here. A pair of members is compared in the methods that have both. The methods disagree on it if two put it in opposite orders, each by more than any stated margin, and it's otherwise too close to tell if one is within that margin. Signs are counted likewise. A percentage is null where the mean size is within the margin. Agreement between methods doesn't show that they're right.", "quantities": [{"quantity": "the Ge 2p shift of the defect's own Ge, or else of the one whose bonds it changes most, or if our count of bonds finds none, of the one within 5.5 Å that has the largest initial-state shift, against its own site in the perfect crystal (or, if it's on none, the mean of the sites), in eV", "methods_and_checks": ["Each is a ΔSCF shift in VASP, with a whole core hole, on r²SCAN's structure in a cell of 216 sites, and is positive for a higher binding energy. A small v is a vacancy. This method missed its lab check: r²SCAN's shifts of hosts' atoms were a mean 56% off those measured for the same bonds at surfaces, at interfaces and in films, mostly too large at charged defects and too small at neutral ones, and its shifts of guests were 89% off. That of Si–H in silicon had the wrong sign, and no metal's line was checked. With one k-point, atoms that should be alike beside a deep defect in silicon can differ in their places and shifts, and the most shifted of them is the one given. This host's narrow gap probably gives it the same error."], "members": [{"member": "v_Ge–F_i(+1)", "note": "The Ge is on or near a site of its own, 1.8 Å from the nearest part of the defect, and has 1 F at 1.84 Å and 3 Ge at 2.42 to 2.46 Å.", "r²SCAN": 0.78, "HSE06": 0.83, "PBEsol": 0.66}, {"member": "v_Ge–F_i(-3)", "note": "The Ge is on or near a site of its own, 1.8 Å from the nearest part of the defect, and has 1 F at 1.79 Å and 3 Ge at 2.42 to 2.43 Å. Another Ge shifts the other way, by -1.28 eV in r²SCAN. With the hole the lowest empty level lies only 0.14 eV in PBEsol above the highest filled one, at this k-point. So some charge may have fallen towards that hole, or another final state may lie close by, and this shift is less sure.", "r²SCAN": 0.04, "HSE06": 0.06, "PBEsol": -0.02}, {"member": "v_Ge–H_i(-1)", "note": "The Ge is on or near a site of its own, 1.5 Å from the nearest part of the defect, and has 1 H at 1.54 Å and 3 Ge at 2.43 to 2.44 Å. In the search for starts, another spin was too close to this closed shell to tell which is lower.", "r²SCAN": -0.3, "HSE06": -0.31, "PBEsol": -0.3}, {"member": "v_Ge–H_i(-3)", "note": "The Ge is on or near a site of its own, 1.5 Å from the nearest part of the defect, and has 1 H at 1.54 Å and 3 Ge at 2.43 to 2.44 Å. With the hole the lowest empty level lies only 0.16 eV in PBEsol above the highest filled one, at this k-point. So some charge may have fallen towards that hole, or another final state may lie close by, and this shift is less sure.", "r²SCAN": -0.61, "HSE06": -0.64, "PBEsol": -0.59}], "agreement": {"margin": 0.1, "all methods": {"on_each_member's_sign": {"agree": 3, "disagree": 0, "too_close_to_tell": 1}, "on_each_pair's_order": {"agree": 6, "disagree": 0}}, "HSE06 against r²SCAN": {"on_each_member's_sign": {"agree": 3, "disagree": 0, "too_close_to_tell": 1}, "on_each_pair's_order": {"agree": 6, "disagree": 0}, "mean_difference": 0.0075, "mean_absolute_difference_as_percent_of_the_mean_size": 6.4, "mean_absolute_difference_in_changes_between_members_as_percent_of_their_mean_size": 6.0}, "PBEsol against r²SCAN": {"on_each_member's_sign": {"agree": 3, "disagree": 0, "too_close_to_tell": 1}, "on_each_pair's_order": {"agree": 6, "disagree": 0}, "mean_difference": -0.04, "mean_absolute_difference_as_percent_of_the_mean_size": 11.6, "mean_absolute_difference_in_changes_between_members_as_percent_of_their_mean_size": 10.6}}}]}